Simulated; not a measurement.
{"formula": "Sr8GaRh3O16", "space_group": "I-42m", "property": "Bader charges", "method": {"name": "r²SCAN, with Bader's analysis of the density", "program": "our DFT code", "known_error": "In our tests on over 100 crystals, our DFT code's and VASP's mean charges of an element differed by 0.01 e in the median, and by about 0.3 e at most, in perchlorates, where our DFT code's match a calculation with all the electrons."}, "notes": ["Sites are numbered by element in the order of the structure's list, and are given only where an element's atoms differ by 0.05 e or more.", "A Bader charge is not an oxidation state: in a salt it's usually smaller, and in an alloy it also counts how the atoms share the space.", "Our own script averages the atoms' charges, and gives any maximum of the density on a bond between two like atoms of a non-metal or metalloid to those atoms.", "Electrons between the atoms, as in an electride, count as an atom's unless the density has a maximum there.", "The remaining notes are on the crystal's structure and ground state.", "Without a U, r²SCAN can turn an insulating oxide or halide with moments into a metal.", "r²SCAN can give a metal moments that are too large, or that the real one lacks, and can choose the wrong order."], "caution": "The crystal's structure or ground state is in some doubt; see the notes after the results.", "values": {"mean_charges_e": {"Sr": 1.6, "Ga": 2.01, "Rh": 1.66, "O": -1.24}, "charges_of_unlike_sites_e": {"Rh1": 1.77, "Rh2": 1.6, "O1": -1.43, "O2": -1.26, "O3": -1.29, "O4": -1.09, "O5": -1.22}, "mean_basin_volumes_Å3": {"Sr": 16.3, "Ga": 6.5, "Rh": 10.3, "O": 13.4}}, "structure": {"cell": {"a": 5.486, "c": 25.354}, "sites": [["Sr", "4e", 0, 0, 0.1744], ["Sr", "4e", 0, 0, 0.3242], ["Sr", "8h", 0, 0.5, 0.0709], ["Ga", "2a", 0, 0, 0], ["Rh", "2b", 0, 0, 0.5], ["Rh", "4d", 0, 0.5, 0.25], ["O", "4e", 0, 0, 0.0778], ["O", "4e", 0, 0, 0.421], ["O", "8h", 0, 0.5, 0.1691], ["O", "8i", 0.2052, 0.2052, 0.2498], ["O", "8i", 0.2485, 0.2485, 0.5]], "relaxed_in": "r²SCAN", "starting_structure": "a guess, made by putting other elements into another crystal's structure, and relaxing or resizing it with learned potentials"}, "ground_state": {"method": "r²SCAN", "program": "our DFT code", "energy_above_hull_meV_per_atom": 0, "magnetic_order": "antiferromagnetic", "kind_of_order_is_decided_in_this_method": false}, "notes_on_the_results": {"notes": ["The remaining notes are on the crystal's structure and ground state.", "The magnetic order is undecided, since the lowest states are too close to rank with confidence.", "In its magnetic order, a distortion strains the crystal by up to 0.3% and shifts atoms by up to 0.01 Å, which is averaged out in the structure that is given.", "The ground state leaves out spin–orbit coupling, which is strong on Rh, and can change or remove the moments, and with them the order and any gap."]}, "run_times": {"this_property": ["Our DFT code, r²SCAN single point with Bader charges (56 atoms, 196 k-points, spin-polarised): 26 min on 16 vCPUs (AMD EPYC)."]}}